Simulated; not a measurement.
{"series": "Thermal ALD on Mo₃Si(110) with Si2H6", "what_changes": "the metal's precursor", "about": "These values are gathered from the members' own records, and the series may have further members that aren't given here. A pair of members is compared in the methods that have both. The methods disagree on it if two put it in opposite orders, each by more than any stated margin, and it's otherwise too close to tell if one is within that margin. Signs are counted likewise. A percentage is null where the mean size is within the margin. Agreement between methods doesn't show that they're right.", "quantities": [{"quantity": "the lowest temperature at which the precursor by itself goes on depositing its metal, or a carbide, nitride, oxide or phosphide of it, in K", "methods_and_checks": ["Our own mean-field simulations of thermal ALD on one face of the film, every 25 °C from 50 to 650 °C, with rate constants from plane-wave DFT: rev-vdW-DF2's structures and vibrations, and each functional's single points. Doses are 10 Pa of the precursor for 2 s and 100 Pa of each co-reactant for 10 s. optB88-vdW is close kin to rev-vdW-DF2, and RPBE has no dispersion, which can give a molecule a false barrier to landing. The model has only the film's own surface and buries free carbon only where a quantity says so, so it can miss the decomposition that ends a real window. It assumes that by-products never return, so that an uphill cycle can run, that a dose of Si or B limits itself, and that just one layer of a compound film can react in a cycle, and mixes freely. It also assumes that H and a co-reactant's own species don't crowd the precursor's, though in DFT's layers they do. Many windows rest on that, so a note gives rev-vdW-DF2's value with shared crowding where it differs. Each cycle has its own list of steps, whose choice can change a carbon-bearing precursor's growth hundreds of times, and decide whether there is any. A full layer can jam, since a step's products need their whole size in it, which can give a false lack of growth. Growth can be very sensitive to those sizes: making one residue 7% smaller cut one cycle's a hundredfold, and giving fragments that differ only in H their own sizes, in place of one, moved some onsets by over 200 K, in several functionals alike. Growth counts as the film's where it's near its composition, the precursor doesn't go on depositing with its residues, and no one foreign solid stays favoured, with over one atom a nm² of its foreign elements on the face, through all the doses (in unlimited growth, the precursor's) of the last cycle, or of most of the last ones where they swing. One usually is after some dose, so a real film may be impure. Growth doesn't count as self-limited where a longer dose of the precursor, or of a co-reactant with Al or Zn, was found to raise the deposit steeply, to several layers. All four functionals put every checked deposition from a halide, a carbonyl or RuO4 too far uphill, by about half of its enthalpy's mean size, so a lack of growth, or etching, may be false even where they agree. This model missed our pass mark against published processes (70% of each outcome right, and temperatures within 50 K, better than guessing their median and 75% in order). So did an earlier version, whose cases guided its changes. It ran at its own doses, on flat faces, and is fitted to no case, but wasn't built blind to any. Growth counted, self-limited or not, at any temperature that the paper tried, unless one foreign solid stayed favoured. The figures are rev-vdW-DF2's. Its new cases are too few for a pass. Of 6 processes that grew the metal, it grew it in 3, but all of those are just old cases with one more dose. In 6 that grew an oxide or a nitride, it grew no metal, but nothing else either. For 7 precursors, its temperatures of decomposition were a mean 219 K from the published ones (42% of the absolute temperature; +162 K with its sign), or 120 K (23%; +40 K) if their carbon can become graphite, against 85 K for guessing their median. Many of the published ones are only upper bounds, and one is disputed. On the old cases, which are no test of the changes, it grew the metal in 19 of the 24 that did (RPBE in 4, and rev-vdW-DF2 in 2 if every adsorbate crowds every other), and wrongly in 3 of the 11 that didn't. It was off by 78 K (16%; +58 K) in 18 lowest reported temperatures of growth, against 47 K for guessing, and by 267 K (50%; +255 K) in 8 of decomposition, or 126 K (24%; +37 K) with graphite, against 86 K. Temperatures outside 50 to 650 °C count as those ends, and without graphite 9 of the 15 precursors didn't decompose below 650 °C. Most of the processes that grew the metal burn the ligands of Ru, Rh or Ir, and none confirms the model's growth from a chloride, or of a silicide or an aluminide. The model also missed our pass mark on published processes for Co, Cu, Ni, Pt, W and four nitrides, with no silicide or aluminide among them. They were listed beforehand, but the model was then changed after runs on closely related cycles, and a few weren't calculated. In rev-vdW-DF2 it grew the metal in 13 of 15 that did (7 if every adsorbate crowds every other, and 4 in RPBE), though two of those were only a Cu precursor's own decomposition. The count stayed at 13 until more of nitrogen's steps were added, which made it 14, but that came after these results had been seen, so the gain is no test. It grew the metal in just 2 of 12 more that had been set aside as poorer tests. It grew a conducting nitride in 2 of 10 that did, and only from 450 °C. Of 28 that gave an oxide, another nitride or nothing, it wrongly grew the conductor in 11 (4 with that crowding), and nothing in 14. With O₂ or O₃ as the only co-reactant, all 12 processes of Co, Cu, Ni and W really gave oxides, but it gave the metal in 7. It was off by a mean 122 K (23% of the absolute temperature; +89 K with its sign) in 11 lowest reported temperatures of growth, most of all on the nitrides, against 79 K for guessing their median. In 11 temperatures of decomposition, many only bounds and none on Cu or Ni, it was off by 264 K (51%; +264 K), or 135 K (26%; +84 K) with graphite, against 66 K. Those figures count as 650 °C the 2 that didn't grow below that, and the 7 that didn't decompose (1 with graphite)."], "members": [{"member": "Mo((CH3)3CN)2(N(CH3)2)2", "note": "No temperature can be given in RPBE. With shared crowding, 523 K. Any metal from the precursor by itself grows at this compound face's rates, though it would soon cover the face, so such growth may be false. The precursor's carbon has no sink in the model's main runs, so any that stays shuts the face, and limits the growth by assumption. A lack of deposition by the precursor alone, or a window's upper end, is therefore no sign that it's stable. In the other limit, if its carbon can also become graphite with no barrier, which may be too easy, the precursor alone first goes on depositing at 250 °C in rev-vdW-DF2. Only bare C atoms and chains become graphite, so any other fragments can jam the face, and delay that by over 100 K. Near or below the simulated amounts of N*, DFT's layers rebuild the face or react, so their saturation is unsure, and a real face may go on reacting.", "rev-vdW-DF2": 548.0, "r²SCAN+rVV10": 623.0, "optB88-vdW": 573.0}, {"member": "Mo(C6H6)2", "note": "No temperature can be given in rev-vdW-DF2, r²SCAN+rVV10, optB88-vdW and RPBE. The precursor's carbon has no sink in the model's main runs, so any that stays shuts the face, and limits the growth by assumption. A lack of deposition by the precursor alone, or a window's upper end, is therefore no sign that it's stable. In the other limit, if its carbon can also become graphite with no barrier, which may be too easy, the precursor alone first goes on depositing at 300 °C in rev-vdW-DF2. Only bare C atoms and chains become graphite, so any other fragments can jam the face, and delay that by over 100 K."}, {"member": "Mo(CO)6", "note": "No temperature can be given in rev-vdW-DF2, r²SCAN+rVV10 and RPBE. Any metal from the precursor by itself grows at this compound face's rates, though it would soon cover the face, so such growth may be false. The precursor's carbon has no sink in the model's main runs, so any that stays shuts the face, and limits the growth by assumption. A lack of deposition by the precursor alone, or a window's upper end, is therefore no sign that it's stable. In the other limit, if its carbon can also become graphite with no barrier, which may be too easy, the precursor alone still stops up to 650 °C in rev-vdW-DF2. Other residues, or fragments that don't reach bare C, can still shut the face, so that is no sign of stability either.", "optB88-vdW": 873.0}, {"member": "Mo(N(CH3)2)4", "note": "No temperature can be given in RPBE. Any metal from the precursor by itself grows at this compound face's rates, though it would soon cover the face, so such growth may be false. The precursor's carbon has no sink in the model's main runs, so any that stays shuts the face, and limits the growth by assumption. A lack of deposition by the precursor alone, or a window's upper end, is therefore no sign that it's stable. In the other limit, if its carbon can also become graphite with no barrier, which may be too easy, the precursor alone first goes on depositing at 100 °C in rev-vdW-DF2. Only bare C atoms and chains become graphite, so any other fragments can jam the face, and delay that by over 100 K.", "rev-vdW-DF2": 398.0, "r²SCAN+rVV10": 473.0, "optB88-vdW": 448.0}, {"member": "Mo(PF3)6", "note": "None up to 923 K in rev-vdW-DF2, r²SCAN+rVV10, optB88-vdW and RPBE."}, {"member": "MoBr4", "note": "None up to 923 K in r²SCAN+rVV10 and RPBE. Any metal from the precursor by itself grows at this compound face's rates, though it would soon cover the face, so such growth may be false. MoBr3 leaves as fast as its vapour pressure in the model allows at 400 °C in r²SCAN+rVV10. That rate is an upper bound, and the pressure can be several powers of ten off, so any etching, onset or end of growth there is unsure.", "rev-vdW-DF2": 648.0, "optB88-vdW": 698.0}, {"member": "MoCl4", "note": "None up to 923 K in rev-vdW-DF2, r²SCAN+rVV10, optB88-vdW and RPBE."}, {"member": "MoCl5", "note": "None up to 923 K in rev-vdW-DF2, r²SCAN+rVV10, optB88-vdW and RPBE."}, {"member": "MoF5", "note": "None up to 923 K in rev-vdW-DF2, r²SCAN+rVV10, optB88-vdW and RPBE. MoF4 leaves as fast as its vapour pressure in the model allows at 100 °C in rev-vdW-DF2; 150 °C in optB88-vdW. That rate is an upper bound, and the pressure can be several powers of ten off, so any etching, onset or end of growth there is unsure. Near or below the simulated amounts of F*, DFT's layers rebuild the face or react, so their saturation is unsure, and a real face may go on reacting."}, {"member": "MoF6", "note": "None up to 923 K in rev-vdW-DF2, r²SCAN+rVV10, optB88-vdW and RPBE. Near or below the simulated amounts of F*, DFT's layers rebuild the face or react, so their saturation is unsure, and a real face may go on reacting."}, {"member": "MoH2Cp2", "note": "No temperature can be given in rev-vdW-DF2, r²SCAN+rVV10 and RPBE. With shared crowding, 773 K. Any metal from the precursor by itself grows at this compound face's rates, though it would soon cover the face, so such growth may be false. The precursor's carbon has no sink in the model's main runs, so any that stays shuts the face, and limits the growth by assumption. A lack of deposition by the precursor alone, or a window's upper end, is therefore no sign that it's stable. In the other limit, if its carbon can also become graphite with no barrier, which may be too easy, the precursor alone first goes on depositing at 500 °C in rev-vdW-DF2. Only bare C atoms and chains become graphite, so any other fragments can jam the face, and delay that by over 100 K.", "optB88-vdW": 873.0}, {"member": "MoI4", "note": "Any metal from the precursor by itself grows at this compound face's rates, though it would soon cover the face, so such growth may be false. MoI3 leaves as fast as its vapour pressure in the model allows at 425 to 450 °C in r²SCAN+rVV10. That rate is an upper bound, and the pressure can be several powers of ten off, so any etching, onset or end of growth there is unsure. In rev-vdW-DF2 MoI4's dose is over 10,000 times its vapour pressure at 50 to 75 °C, so it would probably just condense there. The model doesn't let it, so any growth there may be false.", "rev-vdW-DF2": 423.0, "r²SCAN+rVV10": 498.0, "optB88-vdW": 448.0, "RPBE": 398.0}, {"member": "MoO2Br2", "note": "None up to 923 K in rev-vdW-DF2, r²SCAN+rVV10, optB88-vdW and RPBE. SiO leaves as fast as its vapour pressure in the model allows at 550 °C in rev-vdW-DF2; 425 °C in RPBE. That rate is an upper bound, and the pressure can be several powers of ten off, so any etching, onset or end of growth there is unsure. Near or below the simulated amounts of O*, DFT's layers rebuild the face or react, so their saturation is unsure, and a real face may go on reacting."}, {"member": "MoO2Cl2", "note": "None up to 923 K in rev-vdW-DF2, r²SCAN+rVV10, optB88-vdW and RPBE. SiO leaves as fast as its vapour pressure in the model allows at 550 °C in rev-vdW-DF2; 425 °C in RPBE. That rate is an upper bound, and the pressure can be several powers of ten off, so any etching, onset or end of growth there is unsure. Near or below the simulated amounts of O*, DFT's layers rebuild the face or react, so their saturation is unsure, and a real face may go on reacting."}, {"member": "MoOCl4", "note": "None up to 923 K in rev-vdW-DF2, r²SCAN+rVV10, optB88-vdW and RPBE. Near or below the simulated amounts of O*, DFT's layers rebuild the face or react, so their saturation is unsure, and a real face may go on reacting."}], "agreement": {"margin": 25.0, "all methods but RPBE": {"on_each_member's_sign": {"agree": 4, "disagree": 0}, "on_each_pair's_order": {"agree": 5, "disagree": 0, "too_close_to_tell": 1}}, "all methods": {"on_each_member's_sign": {"agree": 4, "disagree": 0}, "on_each_pair's_order": {"agree": 5, "disagree": 0, "too_close_to_tell": 1}}, "rev-vdW-DF2 against optB88-vdW": {"on_each_member's_sign": {"agree": 4, "disagree": 0}, "on_each_pair's_order": {"agree": 5, "disagree": 0, "too_close_to_tell": 1}, "mean_difference": -37.5, "mean_absolute_difference_as_percent_of_the_mean_size": 6.9, "mean_absolute_difference_in_changes_between_members_as_percent_of_their_mean_size": 11.4}, "r²SCAN+rVV10 against optB88-vdW": {"on_each_member's_sign": {"agree": 3, "disagree": 0}, "on_each_pair's_order": {"agree": 2, "disagree": 0, "too_close_to_tell": 1}, "mean_difference": 41.7, "mean_absolute_difference_as_percent_of_the_mean_size": 8.5, "mean_absolute_difference_in_changes_between_members_as_percent_of_their_mean_size": 20.0}}}, {"quantity": "the lowest temperature at which one dose of the precursor by itself leaves a C atom a nm² in broken ligands, in K", "methods_and_checks": ["Our own mean-field simulations of thermal ALD on one face of the film, every 25 °C from 50 to 650 °C, with rate constants from plane-wave DFT: rev-vdW-DF2's structures and vibrations, and each functional's single points. Doses are 10 Pa of the precursor for 2 s and 100 Pa of each co-reactant for 10 s. optB88-vdW is close kin to rev-vdW-DF2, and RPBE has no dispersion, which can give a molecule a false barrier to landing. The model has only the film's own surface and buries free carbon only where a quantity says so, so it can miss the decomposition that ends a real window. It assumes that by-products never return, so that an uphill cycle can run, that a dose of Si or B limits itself, and that just one layer of a compound film can react in a cycle, and mixes freely. It also assumes that H and a co-reactant's own species don't crowd the precursor's, though in DFT's layers they do. Many windows rest on that, so a note gives rev-vdW-DF2's value with shared crowding where it differs. Each cycle has its own list of steps, whose choice can change a carbon-bearing precursor's growth hundreds of times, and decide whether there is any. A full layer can jam, since a step's products need their whole size in it, which can give a false lack of growth. Growth can be very sensitive to those sizes: making one residue 7% smaller cut one cycle's a hundredfold, and giving fragments that differ only in H their own sizes, in place of one, moved some onsets by over 200 K, in several functionals alike. Growth counts as the film's where it's near its composition, the precursor doesn't go on depositing with its residues, and no one foreign solid stays favoured, with over one atom a nm² of its foreign elements on the face, through all the doses (in unlimited growth, the precursor's) of the last cycle, or of most of the last ones where they swing. One usually is after some dose, so a real film may be impure. Growth doesn't count as self-limited where a longer dose of the precursor, or of a co-reactant with Al or Zn, was found to raise the deposit steeply, to several layers. All four functionals put every checked deposition from a halide, a carbonyl or RuO4 too far uphill, by about half of its enthalpy's mean size, so a lack of growth, or etching, may be false even where they agree. This model missed our pass mark against published processes (70% of each outcome right, and temperatures within 50 K, better than guessing their median and 75% in order). So did an earlier version, whose cases guided its changes. It ran at its own doses, on flat faces, and is fitted to no case, but wasn't built blind to any. Growth counted, self-limited or not, at any temperature that the paper tried, unless one foreign solid stayed favoured. The figures are rev-vdW-DF2's. Its new cases are too few for a pass. Of 6 processes that grew the metal, it grew it in 3, but all of those are just old cases with one more dose. In 6 that grew an oxide or a nitride, it grew no metal, but nothing else either. For 7 precursors, its temperatures of decomposition were a mean 219 K from the published ones (42% of the absolute temperature; +162 K with its sign), or 120 K (23%; +40 K) if their carbon can become graphite, against 85 K for guessing their median. Many of the published ones are only upper bounds, and one is disputed. On the old cases, which are no test of the changes, it grew the metal in 19 of the 24 that did (RPBE in 4, and rev-vdW-DF2 in 2 if every adsorbate crowds every other), and wrongly in 3 of the 11 that didn't. It was off by 78 K (16%; +58 K) in 18 lowest reported temperatures of growth, against 47 K for guessing, and by 267 K (50%; +255 K) in 8 of decomposition, or 126 K (24%; +37 K) with graphite, against 86 K. Temperatures outside 50 to 650 °C count as those ends, and without graphite 9 of the 15 precursors didn't decompose below 650 °C. Most of the processes that grew the metal burn the ligands of Ru, Rh or Ir, and none confirms the model's growth from a chloride, or of a silicide or an aluminide. The model also missed our pass mark on published processes for Co, Cu, Ni, Pt, W and four nitrides, with no silicide or aluminide among them. They were listed beforehand, but the model was then changed after runs on closely related cycles, and a few weren't calculated. In rev-vdW-DF2 it grew the metal in 13 of 15 that did (7 if every adsorbate crowds every other, and 4 in RPBE), though two of those were only a Cu precursor's own decomposition. The count stayed at 13 until more of nitrogen's steps were added, which made it 14, but that came after these results had been seen, so the gain is no test. It grew the metal in just 2 of 12 more that had been set aside as poorer tests. It grew a conducting nitride in 2 of 10 that did, and only from 450 °C. Of 28 that gave an oxide, another nitride or nothing, it wrongly grew the conductor in 11 (4 with that crowding), and nothing in 14. With O₂ or O₃ as the only co-reactant, all 12 processes of Co, Cu, Ni and W really gave oxides, but it gave the metal in 7. It was off by a mean 122 K (23% of the absolute temperature; +89 K with its sign) in 11 lowest reported temperatures of growth, most of all on the nitrides, against 79 K for guessing their median. In 11 temperatures of decomposition, many only bounds and none on Cu or Ni, it was off by 264 K (51%; +264 K), or 135 K (26%; +84 K) with graphite, against 66 K. Those figures count as 650 °C the 2 that didn't grow below that, and the 7 that didn't decompose (1 with graphite)."], "members": [{"member": "Mo((CH3)3CN)2(N(CH3)2)2", "note": "None up to 923 K in RPBE. Perhaps lower in rev-vdW-DF2. Any metal from the precursor by itself grows at this compound face's rates, though it would soon cover the face, so such growth may be false. The precursor's carbon has no sink in the model's main runs, so any that stays shuts the face, and limits the growth by assumption. A lack of deposition by the precursor alone, or a window's upper end, is therefore no sign that it's stable. In the other limit, if its carbon can also become graphite with no barrier, which may be too easy, the precursor alone first goes on depositing at 250 °C in rev-vdW-DF2. Only bare C atoms and chains become graphite, so any other fragments can jam the face, and delay that by over 100 K. Near or below the simulated amounts of N*, DFT's layers rebuild the face or react, so their saturation is unsure, and a real face may go on reacting.", "rev-vdW-DF2": 323.0, "r²SCAN+rVV10": 348.0, "optB88-vdW": 348.0}, {"member": "Mo(C6H6)2", "note": "None up to 923 K in RPBE. Perhaps lower in rev-vdW-DF2, r²SCAN+rVV10 and optB88-vdW. The precursor's carbon has no sink in the model's main runs, so any that stays shuts the face, and limits the growth by assumption. A lack of deposition by the precursor alone, or a window's upper end, is therefore no sign that it's stable. In the other limit, if its carbon can also become graphite with no barrier, which may be too easy, the precursor alone first goes on depositing at 300 °C in rev-vdW-DF2. Only bare C atoms and chains become graphite, so any other fragments can jam the face, and delay that by over 100 K.", "rev-vdW-DF2": 323.0, "r²SCAN+rVV10": 323.0, "optB88-vdW": 323.0}, {"member": "Mo(CO)6", "note": "None up to 923 K in rev-vdW-DF2, r²SCAN+rVV10, optB88-vdW and RPBE. Any metal from the precursor by itself grows at this compound face's rates, though it would soon cover the face, so such growth may be false. The precursor's carbon has no sink in the model's main runs, so any that stays shuts the face, and limits the growth by assumption. A lack of deposition by the precursor alone, or a window's upper end, is therefore no sign that it's stable. In the other limit, if its carbon can also become graphite with no barrier, which may be too easy, the precursor alone still stops up to 650 °C in rev-vdW-DF2. Other residues, or fragments that don't reach bare C, can still shut the face, so that is no sign of stability either."}, {"member": "Mo(N(CH3)2)4", "note": "None up to 923 K in RPBE. Perhaps lower in rev-vdW-DF2, r²SCAN+rVV10 and optB88-vdW. Any metal from the precursor by itself grows at this compound face's rates, though it would soon cover the face, so such growth may be false. The precursor's carbon has no sink in the model's main runs, so any that stays shuts the face, and limits the growth by assumption. A lack of deposition by the precursor alone, or a window's upper end, is therefore no sign that it's stable. In the other limit, if its carbon can also become graphite with no barrier, which may be too easy, the precursor alone first goes on depositing at 100 °C in rev-vdW-DF2. Only bare C atoms and chains become graphite, so any other fragments can jam the face, and delay that by over 100 K.", "rev-vdW-DF2": 323.0, "r²SCAN+rVV10": 323.0, "optB88-vdW": 323.0}, {"member": "MoH2Cp2", "note": "Perhaps lower in rev-vdW-DF2, r²SCAN+rVV10 and optB88-vdW. Any metal from the precursor by itself grows at this compound face's rates, though it would soon cover the face, so such growth may be false. The precursor's carbon has no sink in the model's main runs, so any that stays shuts the face, and limits the growth by assumption. A lack of deposition by the precursor alone, or a window's upper end, is therefore no sign that it's stable. In the other limit, if its carbon can also become graphite with no barrier, which may be too easy, the precursor alone first goes on depositing at 500 °C in rev-vdW-DF2. Only bare C atoms and chains become graphite, so any other fragments can jam the face, and delay that by over 100 K.", "rev-vdW-DF2": 323.0, "r²SCAN+rVV10": 323.0, "optB88-vdW": 323.0, "RPBE": 923.0}], "agreement": {"margin": 25.0, "all methods but RPBE": {"on_each_member's_sign": {"agree": 4, "disagree": 0}, "on_each_pair's_order": {"agree": 0, "disagree": 0, "too_close_to_tell": 6}}, "all methods": {"on_each_member's_sign": {"agree": 4, "disagree": 0}, "on_each_pair's_order": {"agree": 0, "disagree": 0, "too_close_to_tell": 6}}, "r²SCAN+rVV10 against rev-vdW-DF2": {"on_each_member's_sign": {"agree": 4, "disagree": 0}, "on_each_pair's_order": {"agree": 0, "disagree": 0, "too_close_to_tell": 6}, "mean_difference": 6.25, "mean_absolute_difference_as_percent_of_the_mean_size": 1.9, "mean_absolute_difference_in_changes_between_members_as_percent_of_their_mean_size": null}, "optB88-vdW against rev-vdW-DF2": {"on_each_member's_sign": {"agree": 4, "disagree": 0}, "on_each_pair's_order": {"agree": 0, "disagree": 0, "too_close_to_tell": 6}, "mean_difference": 6.25, "mean_absolute_difference_as_percent_of_the_mean_size": 1.9, "mean_absolute_difference_in_changes_between_members_as_percent_of_their_mean_size": null}}}, {"quantity": "the lowest temperature at which the precursor by itself goes on depositing if its carbon can also become graphite with no barrier, in K", "methods_and_checks": ["Our own mean-field simulations of thermal ALD on one face of the film, every 25 °C from 50 to 650 °C, with rate constants from plane-wave DFT: rev-vdW-DF2's structures and vibrations, and each functional's single points. Doses are 10 Pa of the precursor for 2 s and 100 Pa of each co-reactant for 10 s. optB88-vdW is close kin to rev-vdW-DF2, and RPBE has no dispersion, which can give a molecule a false barrier to landing. The model has only the film's own surface and buries free carbon only where a quantity says so, so it can miss the decomposition that ends a real window. It assumes that by-products never return, so that an uphill cycle can run, that a dose of Si or B limits itself, and that just one layer of a compound film can react in a cycle, and mixes freely. It also assumes that H and a co-reactant's own species don't crowd the precursor's, though in DFT's layers they do. Many windows rest on that, so a note gives rev-vdW-DF2's value with shared crowding where it differs. Each cycle has its own list of steps, whose choice can change a carbon-bearing precursor's growth hundreds of times, and decide whether there is any. A full layer can jam, since a step's products need their whole size in it, which can give a false lack of growth. Growth can be very sensitive to those sizes: making one residue 7% smaller cut one cycle's a hundredfold, and giving fragments that differ only in H their own sizes, in place of one, moved some onsets by over 200 K, in several functionals alike. Growth counts as the film's where it's near its composition, the precursor doesn't go on depositing with its residues, and no one foreign solid stays favoured, with over one atom a nm² of its foreign elements on the face, through all the doses (in unlimited growth, the precursor's) of the last cycle, or of most of the last ones where they swing. One usually is after some dose, so a real film may be impure. Growth doesn't count as self-limited where a longer dose of the precursor, or of a co-reactant with Al or Zn, was found to raise the deposit steeply, to several layers. All four functionals put every checked deposition from a halide, a carbonyl or RuO4 too far uphill, by about half of its enthalpy's mean size, so a lack of growth, or etching, may be false even where they agree. This model missed our pass mark against published processes (70% of each outcome right, and temperatures within 50 K, better than guessing their median and 75% in order). So did an earlier version, whose cases guided its changes. It ran at its own doses, on flat faces, and is fitted to no case, but wasn't built blind to any. Growth counted, self-limited or not, at any temperature that the paper tried, unless one foreign solid stayed favoured. The figures are rev-vdW-DF2's. Its new cases are too few for a pass. Of 6 processes that grew the metal, it grew it in 3, but all of those are just old cases with one more dose. In 6 that grew an oxide or a nitride, it grew no metal, but nothing else either. For 7 precursors, its temperatures of decomposition were a mean 219 K from the published ones (42% of the absolute temperature; +162 K with its sign), or 120 K (23%; +40 K) if their carbon can become graphite, against 85 K for guessing their median. Many of the published ones are only upper bounds, and one is disputed. On the old cases, which are no test of the changes, it grew the metal in 19 of the 24 that did (RPBE in 4, and rev-vdW-DF2 in 2 if every adsorbate crowds every other), and wrongly in 3 of the 11 that didn't. It was off by 78 K (16%; +58 K) in 18 lowest reported temperatures of growth, against 47 K for guessing, and by 267 K (50%; +255 K) in 8 of decomposition, or 126 K (24%; +37 K) with graphite, against 86 K. Temperatures outside 50 to 650 °C count as those ends, and without graphite 9 of the 15 precursors didn't decompose below 650 °C. Most of the processes that grew the metal burn the ligands of Ru, Rh or Ir, and none confirms the model's growth from a chloride, or of a silicide or an aluminide. The model also missed our pass mark on published processes for Co, Cu, Ni, Pt, W and four nitrides, with no silicide or aluminide among them. They were listed beforehand, but the model was then changed after runs on closely related cycles, and a few weren't calculated. In rev-vdW-DF2 it grew the metal in 13 of 15 that did (7 if every adsorbate crowds every other, and 4 in RPBE), though two of those were only a Cu precursor's own decomposition. The count stayed at 13 until more of nitrogen's steps were added, which made it 14, but that came after these results had been seen, so the gain is no test. It grew the metal in just 2 of 12 more that had been set aside as poorer tests. It grew a conducting nitride in 2 of 10 that did, and only from 450 °C. Of 28 that gave an oxide, another nitride or nothing, it wrongly grew the conductor in 11 (4 with that crowding), and nothing in 14. With O₂ or O₃ as the only co-reactant, all 12 processes of Co, Cu, Ni and W really gave oxides, but it gave the metal in 7. It was off by a mean 122 K (23% of the absolute temperature; +89 K with its sign) in 11 lowest reported temperatures of growth, most of all on the nitrides, against 79 K for guessing their median. In 11 temperatures of decomposition, many only bounds and none on Cu or Ni, it was off by 264 K (51%; +264 K), or 135 K (26%; +84 K) with graphite, against 66 K. Those figures count as 650 °C the 2 that didn't grow below that, and the 7 that didn't decompose (1 with graphite)."], "members": [{"member": "Mo((CH3)3CN)2(N(CH3)2)2", "note": "No temperature can be given in RPBE. Any metal from the precursor by itself grows at this compound face's rates, though it would soon cover the face, so such growth may be false. The precursor's carbon has no sink in the model's main runs, so any that stays shuts the face, and limits the growth by assumption. A lack of deposition by the precursor alone, or a window's upper end, is therefore no sign that it's stable. In the other limit, if its carbon can also become graphite with no barrier, which may be too easy, the precursor alone first goes on depositing at 250 °C in rev-vdW-DF2. Only bare C atoms and chains become graphite, so any other fragments can jam the face, and delay that by over 100 K. Near or below the simulated amounts of N*, DFT's layers rebuild the face or react, so their saturation is unsure, and a real face may go on reacting.", "rev-vdW-DF2": 523.0, "r²SCAN+rVV10": 623.0, "optB88-vdW": 573.0}, {"member": "Mo(C6H6)2", "note": "No temperature can be given in RPBE. The precursor's carbon has no sink in the model's main runs, so any that stays shuts the face, and limits the growth by assumption. A lack of deposition by the precursor alone, or a window's upper end, is therefore no sign that it's stable. In the other limit, if its carbon can also become graphite with no barrier, which may be too easy, the precursor alone first goes on depositing at 300 °C in rev-vdW-DF2. Only bare C atoms and chains become graphite, so any other fragments can jam the face, and delay that by over 100 K.", "rev-vdW-DF2": 573.0, "r²SCAN+rVV10": 598.0, "optB88-vdW": 598.0}, {"member": "Mo(CO)6", "note": "No temperature can be given in rev-vdW-DF2, r²SCAN+rVV10 and RPBE. Any metal from the precursor by itself grows at this compound face's rates, though it would soon cover the face, so such growth may be false. The precursor's carbon has no sink in the model's main runs, so any that stays shuts the face, and limits the growth by assumption. A lack of deposition by the precursor alone, or a window's upper end, is therefore no sign that it's stable. In the other limit, if its carbon can also become graphite with no barrier, which may be too easy, the precursor alone still stops up to 650 °C in rev-vdW-DF2. Other residues, or fragments that don't reach bare C, can still shut the face, so that is no sign of stability either.", "optB88-vdW": 873.0}, {"member": "Mo(N(CH3)2)4", "note": "No temperature can be given in RPBE. With shared crowding, 423 K. Any metal from the precursor by itself grows at this compound face's rates, though it would soon cover the face, so such growth may be false. The precursor's carbon has no sink in the model's main runs, so any that stays shuts the face, and limits the growth by assumption. A lack of deposition by the precursor alone, or a window's upper end, is therefore no sign that it's stable. In the other limit, if its carbon can also become graphite with no barrier, which may be too easy, the precursor alone first goes on depositing at 100 °C in rev-vdW-DF2. Only bare C atoms and chains become graphite, so any other fragments can jam the face, and delay that by over 100 K.", "rev-vdW-DF2": 373.0, "r²SCAN+rVV10": 448.0, "optB88-vdW": 373.0}, {"member": "MoH2Cp2", "note": "Any metal from the precursor by itself grows at this compound face's rates, though it would soon cover the face, so such growth may be false. The precursor's carbon has no sink in the model's main runs, so any that stays shuts the face, and limits the growth by assumption. A lack of deposition by the precursor alone, or a window's upper end, is therefore no sign that it's stable. In the other limit, if its carbon can also become graphite with no barrier, which may be too easy, the precursor alone first goes on depositing at 500 °C in rev-vdW-DF2. Only bare C atoms and chains become graphite, so any other fragments can jam the face, and delay that by over 100 K.", "rev-vdW-DF2": 773.0, "r²SCAN+rVV10": 848.0, "optB88-vdW": 748.0, "RPBE": 923.0}], "agreement": {"margin": 25.0, "all methods but RPBE": {"on_each_member's_sign": {"agree": 4, "disagree": 0}, "on_each_pair's_order": {"agree": 5, "disagree": 0, "too_close_to_tell": 1}}, "all methods": {"on_each_member's_sign": {"agree": 4, "disagree": 0}, "on_each_pair's_order": {"agree": 5, "disagree": 0, "too_close_to_tell": 1}}, "rev-vdW-DF2 against optB88-vdW": {"on_each_member's_sign": {"agree": 4, "disagree": 0}, "on_each_pair's_order": {"agree": 5, "disagree": 0, "too_close_to_tell": 1}, "mean_difference": -12.5, "mean_absolute_difference_as_percent_of_the_mean_size": 4.4, "mean_absolute_difference_in_changes_between_members_as_percent_of_their_mean_size": 21.7}, "r²SCAN+rVV10 against optB88-vdW": {"on_each_member's_sign": {"agree": 4, "disagree": 0}, "on_each_pair's_order": {"agree": 5, "disagree": 0, "too_close_to_tell": 1}, "mean_difference": 56.2, "mean_absolute_difference_as_percent_of_the_mean_size": 9.8, "mean_absolute_difference_in_changes_between_members_as_percent_of_their_mean_size": 28.3}}}, {"quantity": "the width of the film's window of self-limited growth up to 400 °C, in K (25 for each temperature in it)", "methods_and_checks": ["Our own mean-field simulations of thermal ALD on one face of the film, every 25 °C from 50 to 650 °C, with rate constants from plane-wave DFT: rev-vdW-DF2's structures and vibrations, and each functional's single points. Doses are 10 Pa of the precursor for 2 s and 100 Pa of each co-reactant for 10 s. optB88-vdW is close kin to rev-vdW-DF2, and RPBE has no dispersion, which can give a molecule a false barrier to landing. The model has only the film's own surface and buries free carbon only where a quantity says so, so it can miss the decomposition that ends a real window. It assumes that by-products never return, so that an uphill cycle can run, that a dose of Si or B limits itself, and that just one layer of a compound film can react in a cycle, and mixes freely. It also assumes that H and a co-reactant's own species don't crowd the precursor's, though in DFT's layers they do. Many windows rest on that, so a note gives rev-vdW-DF2's value with shared crowding where it differs. Each cycle has its own list of steps, whose choice can change a carbon-bearing precursor's growth hundreds of times, and decide whether there is any. A full layer can jam, since a step's products need their whole size in it, which can give a false lack of growth. Growth can be very sensitive to those sizes: making one residue 7% smaller cut one cycle's a hundredfold, and giving fragments that differ only in H their own sizes, in place of one, moved some onsets by over 200 K, in several functionals alike. Growth counts as the film's where it's near its composition, the precursor doesn't go on depositing with its residues, and no one foreign solid stays favoured, with over one atom a nm² of its foreign elements on the face, through all the doses (in unlimited growth, the precursor's) of the last cycle, or of most of the last ones where they swing. One usually is after some dose, so a real film may be impure. Growth doesn't count as self-limited where a longer dose of the precursor, or of a co-reactant with Al or Zn, was found to raise the deposit steeply, to several layers. All four functionals put every checked deposition from a halide, a carbonyl or RuO4 too far uphill, by about half of its enthalpy's mean size, so a lack of growth, or etching, may be false even where they agree. This model missed our pass mark against published processes (70% of each outcome right, and temperatures within 50 K, better than guessing their median and 75% in order). So did an earlier version, whose cases guided its changes. It ran at its own doses, on flat faces, and is fitted to no case, but wasn't built blind to any. Growth counted, self-limited or not, at any temperature that the paper tried, unless one foreign solid stayed favoured. The figures are rev-vdW-DF2's. Its new cases are too few for a pass. Of 6 processes that grew the metal, it grew it in 3, but all of those are just old cases with one more dose. In 6 that grew an oxide or a nitride, it grew no metal, but nothing else either. For 7 precursors, its temperatures of decomposition were a mean 219 K from the published ones (42% of the absolute temperature; +162 K with its sign), or 120 K (23%; +40 K) if their carbon can become graphite, against 85 K for guessing their median. Many of the published ones are only upper bounds, and one is disputed. On the old cases, which are no test of the changes, it grew the metal in 19 of the 24 that did (RPBE in 4, and rev-vdW-DF2 in 2 if every adsorbate crowds every other), and wrongly in 3 of the 11 that didn't. It was off by 78 K (16%; +58 K) in 18 lowest reported temperatures of growth, against 47 K for guessing, and by 267 K (50%; +255 K) in 8 of decomposition, or 126 K (24%; +37 K) with graphite, against 86 K. Temperatures outside 50 to 650 °C count as those ends, and without graphite 9 of the 15 precursors didn't decompose below 650 °C. Most of the processes that grew the metal burn the ligands of Ru, Rh or Ir, and none confirms the model's growth from a chloride, or of a silicide or an aluminide. The model also missed our pass mark on published processes for Co, Cu, Ni, Pt, W and four nitrides, with no silicide or aluminide among them. They were listed beforehand, but the model was then changed after runs on closely related cycles, and a few weren't calculated. In rev-vdW-DF2 it grew the metal in 13 of 15 that did (7 if every adsorbate crowds every other, and 4 in RPBE), though two of those were only a Cu precursor's own decomposition. The count stayed at 13 until more of nitrogen's steps were added, which made it 14, but that came after these results had been seen, so the gain is no test. It grew the metal in just 2 of 12 more that had been set aside as poorer tests. It grew a conducting nitride in 2 of 10 that did, and only from 450 °C. Of 28 that gave an oxide, another nitride or nothing, it wrongly grew the conductor in 11 (4 with that crowding), and nothing in 14. With O₂ or O₃ as the only co-reactant, all 12 processes of Co, Cu, Ni and W really gave oxides, but it gave the metal in 7. It was off by a mean 122 K (23% of the absolute temperature; +89 K with its sign) in 11 lowest reported temperatures of growth, most of all on the nitrides, against 79 K for guessing their median. In 11 temperatures of decomposition, many only bounds and none on Cu or Ni, it was off by 264 K (51%; +264 K), or 135 K (26%; +84 K) with graphite, against 66 K. Those figures count as 650 °C the 2 that didn't grow below that, and the 7 that didn't decompose (1 with graphite)."], "members": [{"member": "Mo((CH3)3CN)2(N(CH3)2)2", "note": "Any metal from the precursor by itself grows at this compound face's rates, though it would soon cover the face, so such growth may be false. The precursor's carbon has no sink in the model's main runs, so any that stays shuts the face, and limits the growth by assumption. A lack of deposition by the precursor alone, or a window's upper end, is therefore no sign that it's stable. In the other limit, if its carbon can also become graphite with no barrier, which may be too easy, the precursor alone first goes on depositing at 250 °C in rev-vdW-DF2. Only bare C atoms and chains become graphite, so any other fragments can jam the face, and delay that by over 100 K. Near or below the simulated amounts of N*, DFT's layers rebuild the face or react, so their saturation is unsure, and a real face may go on reacting.", "rev-vdW-DF2": 0.0, "r²SCAN+rVV10": 0.0, "optB88-vdW": 0.0, "RPBE": 0.0}, {"member": "Mo(C6H6)2", "note": "The precursor's carbon has no sink in the model's main runs, so any that stays shuts the face, and limits the growth by assumption. A lack of deposition by the precursor alone, or a window's upper end, is therefore no sign that it's stable. In the other limit, if its carbon can also become graphite with no barrier, which may be too easy, the precursor alone first goes on depositing at 300 °C in rev-vdW-DF2. Only bare C atoms and chains become graphite, so any other fragments can jam the face, and delay that by over 100 K. ", "rev-vdW-DF2": 0.0, "r²SCAN+rVV10": 0.0, "optB88-vdW": 0.0, "RPBE": 0.0}, {"member": "Mo(CO)6", "note": "Any metal from the precursor by itself grows at this compound face's rates, though it would soon cover the face, so such growth may be false. The precursor's carbon has no sink in the model's main runs, so any that stays shuts the face, and limits the growth by assumption. A lack of deposition by the precursor alone, or a window's upper end, is therefore no sign that it's stable. In the other limit, if its carbon can also become graphite with no barrier, which may be too easy, the precursor alone still stops up to 650 °C in rev-vdW-DF2. Other residues, or fragments that don't reach bare C, can still shut the face, so that is no sign of stability either.", "rev-vdW-DF2": 0.0, "r²SCAN+rVV10": 0.0, "optB88-vdW": 0.0, "RPBE": 0.0}, {"member": "Mo(N(CH3)2)4", "note": "Any metal from the precursor by itself grows at this compound face's rates, though it would soon cover the face, so such growth may be false. The precursor's carbon has no sink in the model's main runs, so any that stays shuts the face, and limits the growth by assumption. A lack of deposition by the precursor alone, or a window's upper end, is therefore no sign that it's stable. In the other limit, if its carbon can also become graphite with no barrier, which may be too easy, the precursor alone first goes on depositing at 100 °C in rev-vdW-DF2. Only bare C atoms and chains become graphite, so any other fragments can jam the face, and delay that by over 100 K.", "rev-vdW-DF2": 0.0, "r²SCAN+rVV10": 0.0, "optB88-vdW": 0.0, "RPBE": 0.0}, {"member": "Mo(PF3)6", "rev-vdW-DF2": 0.0, "r²SCAN+rVV10": 0.0, "optB88-vdW": 0.0, "RPBE": 0.0}, {"member": "MoBr4", "note": "Any metal from the precursor by itself grows at this compound face's rates, though it would soon cover the face, so such growth may be false. MoBr3 leaves as fast as its vapour pressure in the model allows at 400 °C in r²SCAN+rVV10. That rate is an upper bound, and the pressure can be several powers of ten off, so any etching, onset or end of growth there is unsure. In rev-vdW-DF2 at 225 to 400 °C a dose converts or removes nearly all of the main solid in the one layer within reach, so with a deeper reach it might go on.", "rev-vdW-DF2": 0.0, "r²SCAN+rVV10": 0.0, "optB88-vdW": 0.0, "RPBE": 0.0}, {"member": "MoCl4", "note": "In rev-vdW-DF2 at 175 to 400 °C a dose converts or removes nearly all of the main solid in the one layer within reach, so with a deeper reach it might go on.", "rev-vdW-DF2": 0.0, "r²SCAN+rVV10": 0.0, "optB88-vdW": 0.0, "RPBE": 0.0}, {"member": "MoCl5", "note": "MoCl4 leaves as fast as its vapour pressure in the model allows at 75 °C in optB88-vdW. That rate is an upper bound, and the pressure can be several powers of ten off, so any etching, onset or end of growth there is unsure. At 150 °C in RPBE the cycles don't settle, but swing, and their mean is given. Such swings need the model's uniform layer, and may not be real. In rev-vdW-DF2 at 50 to 400 °C a dose converts or removes nearly all of the main solid in the one layer within reach, so with a deeper reach it might go on.", "rev-vdW-DF2": 0.0, "r²SCAN+rVV10": 0.0, "optB88-vdW": 0.0, "RPBE": 0.0}, {"member": "MoF5", "note": "MoF4 leaves as fast as its vapour pressure in the model allows at 100 °C in rev-vdW-DF2; 200 to 250 °C in r²SCAN+rVV10; 150 to 200 °C in optB88-vdW. That rate is an upper bound, and the pressure can be several powers of ten off, so any etching, onset or end of growth there is unsure. In rev-vdW-DF2 at 175 to 400 °C a dose converts or removes nearly all of the main solid in the one layer within reach, so with a deeper reach it might go on. Near or below the simulated amounts of F*, DFT's layers rebuild the face or react, so their saturation is unsure, and a real face may go on reacting.", "rev-vdW-DF2": 0.0, "r²SCAN+rVV10": 0.0, "optB88-vdW": 0.0, "RPBE": 0.0}, {"member": "MoF6", "note": "MoF4 leaves as fast as its vapour pressure in the model allows at 225 °C in r²SCAN+rVV10. That rate is an upper bound, and the pressure can be several powers of ten off, so any etching, onset or end of growth there is unsure. In rev-vdW-DF2 at 175 to 400 °C a dose converts or removes nearly all of the main solid in the one layer within reach, so with a deeper reach it might go on. Near or below the simulated amounts of F*, DFT's layers rebuild the face or react, so their saturation is unsure, and a real face may go on reacting.", "rev-vdW-DF2": 0.0, "r²SCAN+rVV10": 0.0, "optB88-vdW": 0.0, "RPBE": 0.0}, {"member": "MoH2Cp2", "note": "Any metal from the precursor by itself grows at this compound face's rates, though it would soon cover the face, so such growth may be false. The precursor's carbon has no sink in the model's main runs, so any that stays shuts the face, and limits the growth by assumption. A lack of deposition by the precursor alone, or a window's upper end, is therefore no sign that it's stable. In the other limit, if its carbon can also become graphite with no barrier, which may be too easy, the precursor alone first goes on depositing at 500 °C in rev-vdW-DF2. Only bare C atoms and chains become graphite, so any other fragments can jam the face, and delay that by over 100 K.", "rev-vdW-DF2": 0.0, "r²SCAN+rVV10": 0.0, "optB88-vdW": 0.0, "RPBE": 0.0}, {"member": "MoI4", "note": "Any metal from the precursor by itself grows at this compound face's rates, though it would soon cover the face, so such growth may be false. MoI3 leaves as fast as its vapour pressure in the model allows at 425 to 450 °C in r²SCAN+rVV10. That rate is an upper bound, and the pressure can be several powers of ten off, so any etching, onset or end of growth there is unsure. In rev-vdW-DF2 MoI4's dose is over 10,000 times its vapour pressure at 50 to 75 °C, so it would probably just condense there. The model doesn't let it, so any growth there may be false. In rev-vdW-DF2 at 150 to 275 °C a dose converts or removes nearly all of the main solid in the one layer within reach, so with a deeper reach it might go on.", "rev-vdW-DF2": 0.0, "r²SCAN+rVV10": 0.0, "optB88-vdW": 0.0, "RPBE": 0.0}, {"member": "MoO2Br2", "note": "SiO leaves as fast as its vapour pressure in the model allows at 550 to 650 °C in rev-vdW-DF2; 550 to 650 °C in optB88-vdW; 425 to 550 °C in RPBE. That rate is an upper bound, and the pressure can be several powers of ten off, so any etching, onset or end of growth there is unsure. Near or below the simulated amounts of O*, DFT's layers rebuild the face or react, so their saturation is unsure, and a real face may go on reacting.", "rev-vdW-DF2": 0.0, "r²SCAN+rVV10": 0.0, "optB88-vdW": 0.0, "RPBE": 0.0}, {"member": "MoO2Cl2", "note": "SiO leaves as fast as its vapour pressure in the model allows at 550 to 650 °C in rev-vdW-DF2; 550 to 650 °C in optB88-vdW; 425 to 550 °C in RPBE. That rate is an upper bound, and the pressure can be several powers of ten off, so any etching, onset or end of growth there is unsure. Near or below the simulated amounts of O*, DFT's layers rebuild the face or react, so their saturation is unsure, and a real face may go on reacting.", "rev-vdW-DF2": 0.0, "r²SCAN+rVV10": 0.0, "optB88-vdW": 0.0, "RPBE": 0.0}, {"member": "MoOCl4", "note": "MoCl4 or MoOCl3 or SiO leaves as fast as its vapour pressure in the model allows at 550 to 650 °C in rev-vdW-DF2; 50 and 550 to 650 °C in optB88-vdW; 425 to 500 °C in RPBE. That rate is an upper bound, and the pressure can be several powers of ten off, so any etching, onset or end of growth there is unsure. At 150 to 175 °C in RPBE the cycles don't settle, but swing, and their mean is given. Such swings need the model's uniform layer, and may not be real. Up to 400 °C the film is etched as MoOCl3 in only some functionals (125 to 400 °C in RPBE), so that may be their error. In rev-vdW-DF2 at 50 to 400 °C a dose converts or removes nearly all of the main solid in the one layer within reach, so with a deeper reach it might go on. Near or below the simulated amounts of O*, DFT's layers rebuild the face or react, so their saturation is unsure, and a real face may go on reacting.", "rev-vdW-DF2": 0.0, "r²SCAN+rVV10": 0.0, "optB88-vdW": 0.0, "RPBE": 0.0}], "agreement": {"margin": 25.0, "all methods but RPBE": {"on_each_member's_sign": {"agree": 0, "disagree": 0, "too_close_to_tell": 15}, "on_each_pair's_order": {"agree": 0, "disagree": 0, "too_close_to_tell": 105}}, "all methods": {"on_each_member's_sign": {"agree": 0, "disagree": 0, "too_close_to_tell": 15}, "on_each_pair's_order": {"agree": 0, "disagree": 0, "too_close_to_tell": 105}}, "r²SCAN+rVV10 against rev-vdW-DF2": {"on_each_member's_sign": {"agree": 0, "disagree": 0, "too_close_to_tell": 15}, "on_each_pair's_order": {"agree": 0, "disagree": 0, "too_close_to_tell": 105}, "mean_difference": 0.0, "mean_absolute_difference_as_percent_of_the_mean_size": null, "mean_absolute_difference_in_changes_between_members_as_percent_of_their_mean_size": null}, "optB88-vdW against rev-vdW-DF2": {"on_each_member's_sign": {"agree": 0, "disagree": 0, "too_close_to_tell": 15}, "on_each_pair's_order": {"agree": 0, "disagree": 0, "too_close_to_tell": 105}, "mean_difference": 0.0, "mean_absolute_difference_as_percent_of_the_mean_size": null, "mean_absolute_difference_in_changes_between_members_as_percent_of_their_mean_size": null}, "RPBE against rev-vdW-DF2": {"on_each_member's_sign": {"agree": 0, "disagree": 0, "too_close_to_tell": 15}, "on_each_pair's_order": {"agree": 0, "disagree": 0, "too_close_to_tell": 105}, "mean_difference": 0.0, "mean_absolute_difference_as_percent_of_the_mean_size": null, "mean_absolute_difference_in_changes_between_members_as_percent_of_their_mean_size": null}}}]}